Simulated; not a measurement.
{"material": "R32 Ni₃S₂(10-11) on Fm-3m CaSe(100)", "family": "metals on semiconductors and insulators", "design": {"substrate": "CaSe", "film": "Ni3S2", "fit": 1}, "method": "One abrupt interface between two stoichiometric slabs in vacuum, at 0 K, with the film strained to the substrate. Indices are on the axes of each space group's standard setting. Each crystal was relaxed beforehand in r²SCAN+rVV10 in VASP. The learned potential PET-MAD ranked its faces and endings, and with D3 chose the arrangement, and but for magnetic metals and some other magnets set the film's thinning and inner displacements and each slab's far face, which DFT holds as they are. r²SCAN+rVV10 in our DFT code (PAW, 480 eV, dipole correction) relaxed up to 6 Å on each side of the interface, and the same atoms of each slab alone, for up to three pairs of endings. The values are those of the pair with the highest work of separation less the cost of its two cuts, which is the potential's less what the bare slabs gain in DFT. Band edges are those of the unstrained bulk crystals in HSE06, plus any spin–orbit shift from r²SCAN in VASP, lined up by the atoms' potentials in each slab's middle, and followed to the interface along any field there.", "check_against_measurements": {"summary": "The barriers were compared with published measurements on 249 pairs, whatever face was measured and with a pair's two barriers related by its measured gap, and were 0.45 eV off for electrons and 0.53 for holes (root mean square), with the largest misses on wide gaps. Their differences between two substrates under one metal beat predicting none, though for electrons only narrowly without the gaps of over 5 eV, but those between two metals on one substrate didn't: they were 0.44 eV off against 0.38, though 70% of those measured at 0.2 eV or more had the right sign. The works were compared with those of 62 pairs, mostly from liquid drops on ceramics or glass and then raised by 28% (the median by which the solid metals' calculated surface energies exceed their liquids' measured surface tensions), and were 0.76 J/m² too high on average, most of all on nitrides, SiC and diamond, and their differences were worse than predicting none (1.04 against 0.54 J/m²). The dipole is unchecked. Where two metals' barriers were calculated to differ by 0.65 eV or more, the measured difference was typically a third of that, so a ranking of metals is the calculation's, and may not hold in real contacts. The 25 electron barriers that were calculated at 0.6 eV or less, with 1.5 eV or more for holes, were 0.5 eV too low on average. About a fifth of the library was added after this comparison: most of its magnets, ordered alloys and semimetals, every crystal of over 24 atoms, and those with Pr, Nd or a noble gas. Eleven electron barriers with those metals, seven of them Cr's, were then 0.77 eV off, or 0.43 without Cr on BN, which was 2.2 eV too low. Three more were stopped unfinished.", "properties": {"electron barrier": {"bar": "missed, with an error in a change of substrate of 0.63 eV, against a bar of 0.40 and 1.31 for predicting no change", "least_change_taken_as_resolved": "0.65 eV"}, "hole barrier": {"bar": "missed, with an error in a change of substrate of 0.80 eV, against a bar of 0.40 and 1.71 for predicting no change", "least_change_taken_as_resolved": "0.8 eV"}}, "failed": {"a barrier's change between two metals on one substrate": "an error of 0.44 eV, against a bar of 0.40 and 0.38 for predicting no change", "work of separation": "an error in a change of 1.04 J/m², against a bar of 0.45 and 0.54 for predicting no change"}}, "known_limit": "Against measurements of liquid metals on crystals with a gap, this method's works of separation did worse than predicting no change. They are those of ideal, clean faces, and can be many times the measured ones, above all on diamond, SiC and nitrides. Our DFT code often warns that a k-mesh, which is shifted off Γ, lacks the crystal's symmetry. For 107 bulk crystals with that warning, the HSE06 gaps were within 0.1 eV of VASP's. Its effect on the slabs is untested.", "warnings": ["Nothing tests how far the two crystals would react in time, or whether this interface could be grown. Other faces, endings or oxygen contents can give very different values."], "substrate": {"formula": "CaSe", "space_group": "Fm-3m", "lattice_lengths_A": [5.92, 5.92, 5.92], "face": "(100)", "cells_in_the_ending": 1, "outer_planes_before_relaxing": "CaSe, CaSe at 3.0 Å", "on_the_relaxed_bare_face": "each element's outermost atom lies at a depth of 0.0 Å for Se and 0.1 Å for Ca", "hse06_gap_eV": 2.85, "r2scan_rvv10_gap_without_spin_orbit_coupling_eV": 2.46, "spin_orbit_coupling_included": true, "bare_ionisation_energy_eV": 5.04, "bare_electron_affinity_eV": 2.19}, "film": {"formula": "Ni3S2", "space_group": "R32", "lattice_lengths_A": [5.659, 5.659, 7.032], "face": "(10-11)", "cells_in_the_ending": 1, "outer_planes_before_relaxing": "NiS, Ni at 1.0 Å, NiS at 2.0 Å", "on_the_relaxed_bare_face": "each element's outermost atom lies at a depth of 0.0 Å for S and 0.1 Å for Ni", "note": "The lattice lengths are the unstrained crystal's, and the bare levels the strained film's.", "bare_work_function_eV": 4.69}, "fit": "1 cell of Ni₃S₂(10-11) on 1 of CaSe(100), with [01-1-1] along [011], in 17.5 Å² and 29 atoms; the film is strained by +4.6% and +3.6% in the plane and −3.9% along its normal", "values": {"electron_barrier_eV": 1.29, "hole_barrier_eV": 1.55, "work_of_separation_J_per_m2": 1.21, "shortest_distance_across_A": 2.46, "interface_dipole_eV": 1.2}, "standard_errors": {}, "definitions": {"electron_barrier_eV": "The substrate's conduction edge less the Fermi level.", "hole_barrier_eV": "The Fermi level less the substrate's valence edge.", "work_of_separation_J_per_m2": "The energy to part the interface into two relaxed slabs, with the film still strained.", "shortest_distance_across_A": "The shortest distance between an atom of the substrate and one of the film.", "interface_dipole_eV": "How far joining raises the film's levels against the substrate's, from where a common vacuum level puts them."}, "search": ["the learned potential PET-MAD, with D3's dispersion, relaxed 32 placings, and has a work of separation of 1.30 J/m² for this one", "CaSe ends, before relaxing and in one cell of its face, in CaSe, CaSe at 3.0 Å", "Ni₃S₂ ends, before relaxing and in one cell of its face, in NiS, Ni at 1.0 Å, NiS at 2.0 Å", "Ni₃S₂ is chiral, and the search may have laid it in either hand"], "other_endings": [], "bonding": "shortest distance across 2.46 Å (Ni–Se, the film's atom first); contacts within 1.17 times their covalent radii and 0.7 Å of both atoms' shortest: Ni–Se 5.7 per nm² at 2.46 Å, S–Ca 5.7 per nm² at 2.74 Å", "structure": {"cell_A": [[4.186, 0.0, 0.0], [0.0, 4.186, 0.0], [0.0, 0.0, 43.2]], "symbols": "Ca Se Ca Se Ca Se Ca Se Ca Se Ca Se Ca Se Ni S Ni S Ni Ni S Ni S Ni Ni S Ni S Ni", "substrate_atoms": 14, "positions_from_the_learned_potential_A": [[0.0, 4.19, 6.75], [2.09, 2.09, 6.64], [2.09, 2.09, 9.61], [4.18, 4.19, 9.65], [0.0, 0.0, 12.59], [2.09, 2.09, 12.59], [2.09, 2.09, 15.55], [0.0, 0.0, 15.55], [0.0, 0.0, 18.51], [2.09, 2.09, 18.51], [2.1, 2.1, 21.46], [0.0, 0.0, 21.45], [0.02, 4.18, 24.38], [2.1, 2.06, 24.41], [1.34, 3.52, 36.44], [2.14, 1.39, 36.56], [0.11, 1.36, 35.64], [0.1, 3.4, 34.68], [2.26, 2.33, 34.56], [1.11, 3.46, 32.73], [2.14, 1.31, 32.64], [0.06, 1.35, 31.74], [0.02, 3.43, 30.83], [2.16, 2.41, 30.74], [1.03, 3.52, 28.88], [2.01, 1.42, 28.77], [4.11, 1.4, 27.85], [4.07, 3.47, 27.04], [2.02, 2.51, 26.83]], "relaxed_positions_A": [[0.0, 4.19, 6.75], [2.09, 2.09, 6.64], [2.09, 2.09, 9.61], [4.18, 4.19, 9.65], [0.0, 0.0, 12.59], [2.09, 2.09, 12.59], [2.09, 2.09, 15.55], [0.0, 0.0, 15.55], [0.0, 0.0, 18.51], [2.09, 2.09, 18.51], [2.09, 2.1, 21.46], [0.0, 0.0, 21.45], [0.02, 4.18, 24.39], [2.1, 2.06, 24.41], [1.33, 3.53, 36.46], [2.13, 1.4, 36.58], [0.1, 1.37, 35.66], [0.08, 3.41, 34.7], [2.24, 2.34, 34.58], [1.09, 3.47, 32.75], [2.12, 1.32, 32.66], [0.04, 1.36, 31.76], [0.01, 3.43, 30.84], [2.16, 2.41, 30.75], [1.02, 3.53, 28.89], [2.01, 1.42, 28.77], [4.11, 1.38, 27.85], [4.09, 3.45, 27.03], [2.03, 2.49, 26.83]], "largest_force_eV_per_A": 0.028}, "run_times": ["structure search with the learned potential PET-MAD and D3 (29 atoms): 49 s on 16 vCPUs (AMD EPYC).", "r²SCAN+rVV10 potentials and edges of a bulk crystal in our DFT code (2 atoms): 9 s on 16 vCPUs (AMD EPYC).", "HSE06 band edges of a bulk crystal in our DFT code (2 atoms): 5 s on 16 vCPUs (AMD EPYC).", "r²SCAN+rVV10 relaxation of a slab in our DFT code, 3 runs (14 to 29 atoms): 26 to 45 s each on 16 vCPUs (AMD EPYC, Intel Xeon).", "r²SCAN+rVV10 single point of a slab in our DFT code, 3 runs (14 to 29 atoms): 18 to 84 s each on 16 vCPUs (Intel Xeon)."]}